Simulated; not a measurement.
{"film": "amorphous InGaZnO₄ (cooled at 3 K/ps)", "defect": "an oxygen vacancy", "series": "Oxygen vacancies in amorphous InGaZnO₄ (cooled at 3 K/ps), from site to site", "method": "Plane-wave PAW DFT in our DFT code, at the one k-point (¼, ¼, ¼) and at the film's own fixed lattice. r²SCAN found the structures, with the middle of a smooth cutoff at 330 eV in the searches and then at 540 eV. HSE06, DD-PBE0 and HISS are single points at those structures, at 510 eV. DD-PBE0 has 1/ε∞ = 0.275 of exact exchange, by the film's calculated ε∞, and HISS is a double range-separated hybrid. An even number of electrons was relaxed without spin, and then tested for a lower magnetic state in r²SCAN, but in the hybrids only at saddles with a narrow gap. \"HSE06, relaxed\" is no single point, but has each structure converged again in HSE06. At each charge DFT relaxed starting structures about the site, and for a full shell that stayed there a learned potential proposed more. The lowest form at the site was taken, which needn't be the lowest in the cell. Where hops were searched, it then settled, step by step, into any lower minimum that it reaches with its electrons kept, either over less than 0.2 eV or, if that minimum is no hop away, by a way no higher than its lowest hop. Values are for the settled form unless they say otherwise. A vacancy lies at that O site of the perfect film which is left over when all O are matched to those by the least movement, so it can move while trapped electrons stay on some of the same metals. An ionised one often settles at another site, and its main level then includes that move. Annealing, which wasn't done, would let an ionised one find lower sites and the glass close up further about it, and so raise its levels. A hop moves an O or H by over 1.5 Å to another site, or changes what an H is bonded to. It keeps any trapped electrons at every minimum and saddle on its way, and in r²SCAN has a barrier back of at least 0.15 eV. Its barrier is r²SCAN's highest saddle over the start, with no zero-point energy or correction for images. Where it has several, those within 0.1 eV of that one were tested too, and some lower ones, as where its prefactor is large. Its rate adds the waiting time over any of them that lengthens the wait by a quarter or more in some method. An untested one may still be the slowest. A rate is along that one way, and counts no time in any minimum but the start. A hop's end may fall further. A single hop may be undone, so these aren't the activation energies of diffusion. Climbing-image nudged elastic bands (NEBs) ran towards the likeliest neighbouring minima. A saddle was sought at each hump, and any that converged was relaxed down both sides, until saddles, or NEBs with no hump, joined the two ends, or a few rounds had run. The lowest hops found are given, with each sort of end in turn. Rates are from harmonic transition-state theory with quantum modes and no thermal expansion, times Skodje and Truhlar's tunnelling factor for a parabolic barrier. A prefactor is one saddle's rate divided by exp(−barrier/kT), so it includes the zero-point energy, which the barrier leaves out. Every method's rate has r²SCAN's prefactor, in which any other mode within 15 cm⁻¹ of zero counts as 15. The modes are the whole cell's, at the lower cutoff. Structures and charges are r²SCAN's. In, Ga and Zn count as bonded to O within 2.65, 2.35 and 2.5 Å, and to H within 2.45, 2.2 and 2.25. A bond to O is broken or made if it passes that by 0.15 Å on both sides. Coordinates are in Å from the O, the vacant site, the H or the middle of two H.", "film's_making": "The film is modelled by 8 cubic, periodic and stoichiometric cells of 168 atoms, with no surface and no hydrogen of their own. A learned potential cooled each from a melt, at 3 K/ps from 1,900 to 700 K, at no pressure. r²SCAN relaxed the cells to zero pressure, though a cube keeps a shear stress of about 1 GPa, and aged them: it put a vacancy (neutral, and +2) or a proton at each O, or a hydride beside each metal atom, relaxed, undid that and relaxed again, and kept any form that was over 0.04 eV lower with no O–O or metal–metal bond. A wider search can still find lower ones. A sputtered or ALD film isn't made so, and its structure may differ.", "known_errors": "At 34 sites r²SCAN's search was repeated with twice the effort and another seed. Of their 50 lowest barriers, 37 stayed within 0.05 eV. The rest moved by a median of 24%, and three several-fold, mostly as the defect began in another form. At the full cutoff and with opposite finite differences, 12 hops' r²SCAN prefactors moved by 0.08 of a decade (root mean square; 20%), but the harmonic approximation itself wasn't tested. Converged again in cells eight times as large, in r²SCAN at the lower cutoff, 61 barriers moved by 0.10 eV (root mean square; 12% of their mean), and most where the defect rearranges the film widely. Nine more had saddles whose filled level lay over r²SCAN's conduction edge or within 0.3 eV of it, and at least four of those ionised. Even with their electrons kept at the defect, the nine fell by 25% on average (17% in HSE06 at those structures), and two by over 75%. At the same structures, 31 r²SCAN barriers differed in VASP by 0.05 eV (root mean square; 6%). Against the RPA at the same structures, 36 barriers of defects with H were on average 12% lower in r²SCAN, and 7 to 8% in HSE06 and DD-PBE0, while HISS's scattered by 12%. For 24 of bare vacancies, the root mean square difference was 5% in HSE06 and DD-PBE0, 10% in r²SCAN and 14% in HISS. ", "lab_check": "We found no measured barrier or rate that is known to be this defect's, so these values are unchecked. Models of films' anneals and transistors' drift that were built on like calculations have missed their tests against measurements.", "cell": {"atoms": "In24 Ga24 Zn24 O96", "side_Å": 12.9, "film's_density_g/cm³": 5.88}, "site": "cell 6, site 120 (In2Ga), an O that was chosen at random, apart from its cell's others", "charges": [{"charge": "+2", "start": {"vacant_O_site_in_the_perfect_film,_which_isn't_the_chosen_one": {"its_metals_(and_how_many_O_each_has)": "Ga at 1.81 Å (4 O), In at 2.15 Å (5 O), In at 2.17 Å (7 O)", "Bader_charge_e": -1.27, "electron's_potential_energy_over_the_mean_at_O_eV": 0.21}}, "search": "19 relaxations at neighbouring places, 53 NEBs and 47 saddles, after pooling with another search in this cell", "hops": [{"hop": "the vacancy moves", "saddles_on_the_way": 2, "at_the_highest": "a rearrangement on the way", "film's_change": {"furthest_move": "O by 1.62 Å", "move_over_0.5_Å": "5 O and 1 Zn", "bonds_broken": "1 In–O and 2 Zn–O", "bonds_made": "1 In–O, 1 Ga–O and 2 Zn–O"}, "saddle": {"its_unstable_mode_moves_most": "O", "moving_O's_metals": "Ga at 1.89 Å (4 O), Zn at 1.92 Å (4 O), In at 2.22 Å (6 O)", "atoms_within_3.5_Å_of_the_moving_O_xyz": "O 0.00 0.00 0.00; Ga 0.96 1.51 0.60; Zn -1.75 -0.18 0.76; In 1.58 -0.47 -1.49; Ga 0.22 -2.34 0.91; O 1.45 -2.29 -0.42; O 2.55 1.03 -0.20; Zn -0.57 1.98 -1.96; O -1.25 -1.79 1.84; O 0.19 2.89 -0.37; O 0.45 0.61 -2.93; O 0.86 1.87 2.36; O -2.42 1.72 -1.50; O -2.40 0.98 2.08; O -3.35 -0.93 -0.21", "imaginary_wavenumber_cm⁻¹": 47}, "end": {"metals_about_the_emptied_site": "In2Ga"}, "end_over_the_start_eV": {"r²SCAN": 0.18, "HSE06": 0.28, "DD-PBE0": 0.31, "HISS": 0.47, "HSE06, relaxed": 0.29}, "barrier_eV": {"r²SCAN": 0.36, "HSE06": 0.41, "DD-PBE0": 0.41, "HISS": 0.44}, "barrier's_range_across_methods": {"eV": 0.08, "percent_of_their_mean": 20}, "zero-point_change_eV": -0.03, "other_saddles_that_slow_it": [{"over_r²SCAN's_highest_eV": {"r²SCAN": -0.04, "HSE06": -0.02, "DD-PBE0": -0.01, "HISS": 0.06}, "imaginary_wavenumber_cm⁻¹": 55, "zero-point_change_eV": -0.06, "prefactor_THz": {"100 °C": 43.0, "250 °C": 34.0, "400 °C": 31.0}}], "rates": {"100 °C": {"prefactor_THz": 34.0, "log10_of_the_rate_per_second": {"r²SCAN": 8.6, "HSE06": 7.9, "DD-PBE0": 7.8, "HISS": 6.8}, "range_in_decades": 1.8}, "250 °C": {"prefactor_THz": 32.0, "log10_of_the_rate_per_second": {"r²SCAN": 9.9, "HSE06": 9.4, "DD-PBE0": 9.3, "HISS": 8.6}, "range_in_decades": 1.3}, "400 °C": {"prefactor_THz": 32.0, "log10_of_the_rate_per_second": {"r²SCAN": 10.7, "HSE06": 10.2, "DD-PBE0": 10.1, "HISS": 9.6}, "range_in_decades": 1.0}}, "notes": ["At the saddle, a run in relaxed HSE06 failed.", "In HISS there is little or no barrier back, so the end wouldn't last.", "Its rates count the other saddle given too, while the barrier and the prefactor beside them are those of r²SCAN's highest alone. A height over it is from single points at both saddles, as the search left them, with spin tested only at a narrow gap."]}, {"hop": "the vacancy moves", "saddles_on_the_way": 3, "film's_change": {"furthest_move": "O by 2.34 Å", "move_over_0.5_Å": "8 O, 1 Ga, 1 In and 1 Zn", "bonds_broken": "3 In–O, 1 Ga–O and 2 Zn–O", "bonds_made": "5 In–O, 2 Ga–O and 3 Zn–O"}, "saddle": {"its_unstable_mode_moves_most": "O", "moving_O's_metals": "Zn at 1.86 Å (5 O), In at 2.02 Å (4 O)", "atoms_within_3.5_Å_of_the_moving_O_xyz": "O 0.00 0.00 0.00; Zn -0.38 0.97 1.54; In 0.15 0.69 -1.89; O 1.04 -1.32 -1.88; In 2.16 -1.62 -0.05; O 0.80 -2.54 1.56; O 2.53 -0.50 1.72; O -0.74 2.91 0.79; In -0.69 -2.62 -1.75; Ga 1.19 -1.26 2.81; O -0.28 -0.30 3.29; O 0.63 2.71 -1.85; O 1.25 1.86 2.56", "imaginary_wavenumber_cm⁻¹": 73}, "end": {"metals_about_the_emptied_site": "InGaZn"}, "end_over_the_start_eV": {"r²SCAN": 0.72, "HSE06": 0.81, "DD-PBE0": 0.83, "HISS": 0.98, "HSE06, relaxed": 0.83}, "barrier_eV": {"r²SCAN": 0.93, "HSE06": 1.0, "DD-PBE0": 1.03, "HISS": 1.17, "HSE06, relaxed": 1.02}, "barrier's_range_across_methods": {"eV": 0.24, "percent_of_their_mean": 24}, "zero-point_change_eV": -0.06, "rates": {"100 °C": {"prefactor_THz": 90.0, "log10_of_the_rate_per_second": {"r²SCAN": 1.4, "HSE06": 0.4, "DD-PBE0": 0.1, "HISS": -1.9, "HSE06, relaxed": 0.2}, "range_in_decades": 3.3}, "250 °C": {"prefactor_THz": 74.0, "log10_of_the_rate_per_second": {"r²SCAN": 4.9, "HSE06": 4.2, "DD-PBE0": 4.0, "HISS": 2.6, "HSE06, relaxed": 4.1}, "range_in_decades": 2.4}, "400 °C": {"prefactor_THz": 68.0, "log10_of_the_rate_per_second": {"r²SCAN": 6.9, "HSE06": 6.3, "DD-PBE0": 6.1, "HISS": 5.1, "HSE06, relaxed": 6.2}, "range_in_decades": 1.8}}}, {"hop": "the vacancy moves", "saddles_on_the_way": 6, "film's_change": {"furthest_move": "O by 3.02 Å", "move_over_0.5_Å": "7 O, 1 Zn and 1 In", "bonds_broken": "3 In–O, 1 Ga–O and 5 Zn–O", "bonds_made": "5 In–O, 2 Ga–O and 6 Zn–O"}, "saddle": {"its_unstable_mode_moves_most": "O", "moving_O's_metals": "Ga at 1.80 Å (4 O), Ga at 1.84 Å (4 O)", "atoms_within_3.5_Å_of_the_moving_O_xyz": "O 0.00 0.00 0.00; Ga -1.15 0.21 1.36; Ga 0.56 -0.85 -1.53; Zn -1.05 1.31 -1.91; Zn 2.46 0.58 0.50; O 2.29 -0.38 -1.22; O -0.80 1.86 2.11; O -0.75 -0.81 -2.86; O -2.33 -2.04 -0.37; O -1.56 2.65 -0.68; O 0.60 -2.73 -1.47; O 0.73 1.60 -2.66; O -2.98 0.45 1.05; O -1.26 -0.99 2.80; Zn 1.63 -2.86 0.90", "imaginary_wavenumber_cm⁻¹": 122}, "end": {"metals_about_the_emptied_site": "GaZn2"}, "end_over_the_start_eV": {"r²SCAN": 0.56, "HSE06": 0.8, "DD-PBE0": 0.87, "HISS": 1.2, "HSE06, relaxed": 0.81}, "barrier_eV": {"r²SCAN": 0.97, "HSE06": 1.19, "DD-PBE0": 1.26, "HISS": 1.58, "HSE06, relaxed": 1.19}, "barrier's_range_across_methods": {"eV": 0.61, "percent_of_their_mean": 50}, "zero-point_change_eV": -0.14, "rates": {"100 °C": {"prefactor_THz": 11000.0, "log10_of_the_rate_per_second": {"r²SCAN": 2.9, "HSE06": -0.1, "DD-PBE0": -0.9, "HISS": -5.4, "HSE06, relaxed": 0.0}, "range_in_decades": 8.3}, "250 °C": {"prefactor_THz": 6300.0, "log10_of_the_rate_per_second": {"r²SCAN": 6.4, "HSE06": 4.3, "DD-PBE0": 3.7, "HISS": 0.5, "HSE06, relaxed": 4.4}, "range_in_decades": 5.9}, "400 °C": {"prefactor_THz": 5000.0, "log10_of_the_rate_per_second": {"r²SCAN": 8.4, "HSE06": 6.8, "DD-PBE0": 6.3, "HISS": 3.8, "HSE06, relaxed": 6.8}, "range_in_decades": 4.6}}, "notes": ["Its prefactor is unusually large, as the modes are much softer at the saddle. The harmonic rate may be too high, or another of its saddles may limit it."]}]}, {"charge": "0", "start": {"vacant_O_site_in_the_perfect_film": {"its_metals_(and_how_many_O_each_has)": "Ga at 1.93 Å (4 O), In at 2.11 Å (5 O), In at 2.20 Å (5 O)", "Bader_charge_e": -1.31, "electron's_potential_energy_over_the_mean_at_O_eV": 0.44}, "trapped_electrons": {"of_the_highest_filled_level": "In with 3 O has 33% (and gains 0.93 e), In with 4 O has 5% (and gains 0.14 e)", "closest_of_those_metals": "In–In at 2.98 Å, against 3.32 in the perfect film"}}, "search": "12 relaxations at neighbouring places, 12 NEBs and 14 saddles", "ionising": "It can give electrons to the conduction band. In r²SCAN the lowest such way found has its top 0.21 eV over the start. That is only an upper bound, and has no rate, since the band lies well over its true edge at this k-point.", "hops": "None with a converged saddle and its electrons trapped all the way was found within about 3.5 eV, which doesn't show that there is none."}], "note_on_the_runs": "A run of rough relaxations has up to four, with the time of all and the steps of the longest.", "run_times": ["rough r²SCAN relaxations of a search, in our DFT code, 6 runs (167 atoms): 292 to 386 s each on 8 vCPUs (AMD EPYC).", "rough r²SCAN bands, with their saddles and descents, in our DFT code, 65 runs (167 atoms): 114 to 1,791 s each on 8 vCPUs (AMD EPYC, AMD EPYC 9755, Intel Xeon).", "a rough r²SCAN saddle and its descents, in our DFT code, 2 runs (167 atoms): 282 to 1,777 s each on 4 vCPUs (AMD EPYC, Intel Xeon).", "rough r²SCAN relaxations of a search, in our DFT code, 3 runs (167 atoms): 559 to 703 s each on 4 vCPUs (AMD EPYC 9755).", "r²SCAN saddle search and single point, in our DFT code, 4 runs (167 atoms): 239 to 516 s each on 8 vCPUs (AMD EPYC, AMD EPYC 9755).", "single points in HSE06, DD-PBE0, HISS, with the search for lower states, in our DFT code, 3 runs (167 atoms): 49 to 70 s each on one H100.", "r²SCAN relaxation and single point, in our DFT code, 3 runs (167 atoms): 206 to 308 s each on 8 vCPUs (AMD EPYC, AMD EPYC 9755).", "HSE06 relaxation and single point, in our DFT code, 2 runs (167 atoms): 21 s each on one H100.", "the whole cell's rough r²SCAN force constants, by finite differences, in our DFT code, 6 runs (167 atoms): 165 to 185 s each on one H100.", "single points in HSE06, DD-PBE0, HISS, with the search for lower states, in our DFT code, 3 runs (167 atoms): 41 to 44 s each on one H200.", "HSE06 saddle search and single point, in our DFT code, 2 runs (167 atoms): 27 to 29 s each on one H200.", "HSE06 relaxation and single point, in our DFT code (167 atoms): 22 s on one H200.", "the whole cell's rough r²SCAN force constants, by finite differences, in our DFT code, 2 runs (167 atoms): 169 to 183 s each on one H200.", "single points in r²SCAN, HSE06, DD-PBE0, HISS, with the search for lower states, in our DFT code, 6 runs (167 atoms): 40 to 50 s each on one H100."]}